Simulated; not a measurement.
{"formula": "Y3NbO7", "space_group": "P-1", "property": "orbital make-up of the electronic states", "method": {"name": "r²SCAN, with Löwdin's projections of the states", "program": "our DFT code", "known_error": "In our tests on 61 crystals, our DFT code and VASP agreed within 0.05 eV on a centre and 1 point on a share nine times in ten, but another choice of orbitals often changes a share by 10 to 60% of itself, and typically moves a centre by 0.1 eV, or by 0.3 for an early metal's d and 0.7 for a metal's p."}, "notes": ["Our DFT code projects the states on free atoms' orbitals, made orthogonal by Löwdin's method, and our own script averages over energy, so counts and shares are approximate.", "A shell's centre is the mean energy of the middle 80% of its filled states, over all its element's atoms, and its marks are the means around their 10% and 90% points. Its count includes its share of the bonds, so a formally empty shell has one too.", "What a shell has below the lowest energy that is counted, as in the 2s bands of N, O and F, is left out, so its count can be short.", "Energies are from the valence-band top, and states are counted down to −12 eV. A shell may have gaps between its marks, so its centre is a mean and needn't be a level. Weight in a distant band can pull a mark far out, and the centre too.", "The shares of the highest filled and the lowest empty state are means over any states that are degenerate with them. Those within 0.3 eV can differ, since a flatter band nearby can outweigh that state.", "The rest of the states lies in shells that aren't named, such as most elements' outer s, or in no orbital, as between the atoms. Most metals' empty p shells aren't projected on, so their neighbours' counts and shares take in part of that weight.", "The d shell of Y is wide enough to take in part of the neighbours' states, so its weight in the filled states can be too high.", "The remaining notes are on the crystal's structure and ground state.", "In a wide-gap oxide of Ti, V, Nb, Ta, Mo or W, the gap in r²SCAN is typically 0 to 15% below the measured edge of absorption, by our tests."], "structure": {"cell": {"a": 6.329, "b": 6.445, "c": 7.541, "alpha": 73.21, "beta": 89.73, "gamma": 82.4}, "sites": [["Y", "2i", 0.2638, 0.4579, 0.3911], ["Y", "2i", 0.2634, 0.4631, 0.8838], ["Y", "2i", 0.4547, 0.993, 0.25], ["Nb", "1a", 0, 0, 0], ["Nb", "1b", 0, 0, 0.5], ["O", "2i", 0.0746, 0.6672, 0.6054], ["O", "2i", 0.0785, 0.6774, 0.0528], ["O", "2i", 0.0879, 0.9572, 0.2618], ["O", "2i", 0.2904, 0.0684, 0.5175], ["O", "2i", 0.2914, 0.071, 0.9492], ["O", "2i", 0.4426, 0.3476, 0.1649], ["O", "2i", 0.4602, 0.3609, 0.6594]], "relaxed_in": "r²SCAN", "starting_structure": "a guess, made by putting other elements into another crystal's structure, and relaxing or resizing it with learned potentials"}, "values": {"filled_shells": {"Y 4d": {"electrons_per_atom": 1.1, "centre_eV": -2.3, "lower_mark_eV": -3.8, "upper_mark_eV": -0.9}, "Nb 4d": {"electrons_per_atom": 2.5, "centre_eV": -3.74, "lower_mark_eV": -4.9, "upper_mark_eV": -2.0}, "O 2p": {"electrons_per_atom": 4.9, "centre_eV": -1.87, "lower_mark_eV": -3.9, "upper_mark_eV": -0.5}}, "shares_within_0.3_eV_of_the_valence_band_top_percent": {"O 2p": 94, "Y 4d": 3, "the rest": 3}, "shares_within_0.3_eV_of_the_conduction_band_bottom_percent": {"Nb 4d": 76, "O 2p": 17, "Y 4d": 4, "the rest": 3}, "shares_of_the_highest_filled_state_percent": {"O 2p": 95, "Y 4d": 2, "the rest": 4}, "shares_of_the_lowest_empty_state_percent": {"Nb 4d": 78, "O 2p": 15, "Y 4d": 4, "the rest": 2}}, "ground_state": {"method": "r²SCAN", "program": "our DFT code", "energy_above_hull_meV_per_atom": 7, "magnetic_order": "none"}, "run_times": {"this_property": ["Our DFT code, r²SCAN single point with density of states (22 atoms, 4×4×4 k-mesh, 648-point k-mesh for the density of states): 42 s on 16 vCPUs (AMD EPYC)."]}}